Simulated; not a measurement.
{"reaction": "Ni(acac)2 + (CH3)2NNH2 → Ni(CH3N(CH3)NH)(acac) + Hacac", "what": "Protolysis in the gas: the CH3N(CH3)NH of (CH3)2NNH2 takes the place of acac on Ni, and that leaves with its H.", "abbreviations": {"Hacac": "acetylacetone (enol), C5H8O2", "acac": "acetylacetonate, C5H7O2"}, "about": "One reaction of two uncharged molecules in the gas. The first is a precursor for atomic layer or chemical vapour deposition, a fragment of one or the product of its earlier exchanges, and the other a co-reactant, etchant, by-product or radical that it may meet. Such reactions run where doses overlap, and are only analogues of those on a surface. The reaction was listed by rule, so the same pair may react faster in another way, and its molecules may never have been made. Each is taken as a monomer, though some, such as BH3 and many of Al's, dimerise. Formulas show which atoms are joined, and no multiple bonds.", "method": {"program": "PySCF 2.15.1, in Gaussian basis sets with density fitting. Elements beyond Kr have scalar-relativistic core potentials, and lighter ones no relativity.", "search": "The learned potential OrbMol-v2 searched each molecule's shapes, conformers and spins. It sought the path from random guesses with the bonds half made, and by drawing the free molecules together, and followed each saddle down on both sides. Isomers of one complex are taken to interconvert freely.", "structures": "The lowest few forms of each molecule and the lowest path's saddles were relaxed in ωB97X-D3(BJ), in def2-TZVP with def2-SVP on C and H. So were that path's intermediates, and the reactants' complex and the deepest one where the potential binds them by over 34 kJ/mol, in one whole spin. That functional also gave the harmonic vibrations (by finite differences), the dipoles, the Mayer bond orders and the Hirshfeld charges, whose free atoms are spherical, spin-restricted Hartree–Fock ones. A structure that is marked as repeated is ωB97X-V's instead, as are its vibrations.", "energies": "Single points on those structures in def2-TZVPD, with no counterpoise correction. ωB97M-V is the main method, and each molecule has the spin that is lowest in it. Open shells are unrestricted, and so is a singlet saddle, pair's complex or molecule with a partly filled d shell, where ωB97X-D3(BJ) finds that lower. Those states were tested for stability only in that functional, from which the others start. The d⁰ molecules of Cr, Ru and Os were tested too, unless a doubt says otherwise, but are taken as open shells only where all four functionals prefer that by 8 kJ/mol or more, since exact exchange favours it. Other singlet molecules are restricted and untested. r²SCAN has no exact exchange, and usually puts barriers too low. Spin–orbit coupling is left out, but for the levels of free O, OH and halogen atoms, which are from separate first-order PBE0 runs in our DFT code.", "thermal_terms": "Ideal gases at 1 bar, of rigid rotors with unscaled harmonic vibrations, each in one conformer. The entropy of modes under about 100 cm⁻¹ is damped by Grimme's formula. All the methods share these terms.", "rates": "Transition-state theory from the free reactants over each saddle, with Eckart's tunnelling. That is in series with their meeting, as hard spheres 5 Å across, and with the products' parting, by detailed balance with such a meeting (or for a single product, with its falling apart at kT/h). They're forward rates, in the limit of high pressure, with any complex in a steady state. An error of 10 kJ/mol changes one eightfold at 300 °C. The shared entropies' error can be tenfold too, and isn't in the spread."}, "known_errors": ["Against measurements on small molecules, ωB97M-V missed three of our five marks. Its reaction enthalpies are off by 7 kJ/mol on average (8%) in 27 cases with no transition metal, which passed, and by 20 (24%) in 14 with one, which missed. Its 16 rates of abstraction are off threefold on average, which passed. Its 12 other rates are off twentyfold, and their changes between like cases by 106%, which missed. The worst are its only two of transition metals: Ti(NMe2)4 with NH3 is ten million times too slow, for no known reason, and Fe(CO)4 with H2, which changes spin, 20,000 times too fast. Its 20 activation energies are off by 7 kJ/mol (42%), which missed. In that order CCSD(T), which lacks that Ti case, is off by 6%, 16%, elevenfold, eightfold and 21%. Four more cases have no calculated rate. Nearly all the rates are of silanes and germanes, and none is of Mo, W, Ru, Rh or Ir, nor of an exchange between centres, a silylation, an addition to an oxo or a transfer of O.", "In 47 random cases with a rate, most of them small, a separate search from other random starts gave one over ten times higher in 1 (2%), by 300,000 times, and over ten times lower in 2.", "DFT refines only the potential's lowest saddle for a stage, unless that fails. "], "molecules": {"Ni(acac)2": {"spin": "triplet", "other_spins_over_it_kJ_mol": {"singlet": {"ωB97M-V": 2.5, "PW6B95-D3(BJ)": -3.7, "PBE0-D3(BJ)": 3.9, "r²SCAN-D4": -16.6}}, "charges_e": ["Ni +0.42"], "dipole_D": 0.79, "symmetry_number": 2}, "(CH3)2NNH2": {"spin": "singlet", "reacting_bonds": ["H–N 1.01 Å, order 0.99"], "dipole_D": 1.7, "symmetry_number": 1}, "Ni(CH3N(CH3)NH)(acac)": {"repeated": "So it was repeated in ωB97X-V, which gave any structure and vibrations here. ", "spin": "singlet", "reacting_bonds": ["Ni–N 1.84 Å, order 0.81; summed over that group's 2 donor atoms, 1.38"], "charges_e": ["Ni +0.14"], "dipole_D": 2.82, "symmetry_number": 1}, "Hacac": {"spin": "singlet", "reacting_bonds": ["H–O 1.01 Å, order 0.86"], "dipole_D": 3.23, "symmetry_number": 1}}, "reaction_enthalpy_at_298_K_kJ_mol": {"ωB97M-V": 67.3, "PW6B95-D3(BJ)": 61.8, "PBE0-D3(BJ)": 64.0, "r²SCAN-D4": 32.5, "range": "34.8 kJ/mol, 62% of their mean size", "signs": "agree"}, "of_which_zero_point_kJ_mol": 2.1, "reaction_entropy_at_298_K_J_mol_K": -15.7, "ωB97M-V_reaction_free_energy_at_1_bar_kJ_mol": {"100 °C": 72.9, "200 °C": 74.2, "300 °C": 75.4, "400 °C": 76.6}, "paths": [{"whole_spin": "singlet", "tries": 160, "path": "The lowest found. A lower one may exist.", "stages": [{"repeated": "So it was repeated in ωB97X-V, which gave any structure and vibrations here. ", "saddle_between": "the reactants' complex and the products' complex, by descents on the potential, whose saddle is like this one", "imaginary_mode_cm-1": "791i", "enthalpy_over_the_free_reactants_at_298_K_kJ_mol": {"ωB97M-V": 49.5, "PW6B95-D3(BJ)": 47.9, "PBE0-D3(BJ)": 43.3, "r²SCAN-D4": 14.7, "range": "34.8 kJ/mol, 90% of their mean size", "signs": "agree"}, "of_which_zero_point_kJ_mol": -7.8, "entropy_at_298_K_J_mol_K": -206.1, "parting": ["Ni–O 2.42 Å, order 0.09", "H–N 1.27 Å, order 0.48"], "forming": ["Ni–N 1.88 Å, order 0.64; summed over that group's 2 donor atoms, 1.17", "H–O 1.22 Å, order 0.57"], "charge_on_the_first_reactants_atoms_e": -0.35, "structure_Å": "Ni 0.00 0.00 0.00; C 3.38 0.33 2.39; H 4.46 0.18 2.20; H 3.05 -0.38 3.17; H 3.22 1.35 2.78; C 2.54 0.14 1.15; O 1.29 0.32 1.32; C 3.15 -0.21 -0.06; H 4.24 -0.33 -0.07; C 2.46 -0.36 -1.28; C 3.21 -0.69 -2.54; H 2.85 -1.66 -2.93; H 4.30 -0.74 -2.38; H 2.99 0.07 -3.31; O 1.20 -0.25 -1.42; C -3.13 -4.04 -2.72; H -3.53 -3.36 -3.49; H -2.62 -4.88 -3.21; H -3.99 -4.42 -2.15; C -2.23 -3.27 -1.78; O -2.83 -2.28 -1.20; C -0.91 -3.67 -1.62; H -0.57 -4.48 -2.27; C 0.01 -3.21 -0.62; C 1.40 -3.82 -0.64; H 2.13 -3.10 -0.22; H 1.72 -4.14 -1.64; H 1.40 -4.71 0.02; O -0.25 -2.39 0.28; C -2.37 -0.68 1.65; H -3.47 -0.62 1.55; H -2.07 -0.43 2.68; H -2.02 -1.69 1.40; N -1.73 0.28 0.74; C -2.15 1.66 0.98; H -3.24 1.77 0.88; H -1.63 2.33 0.27; H -1.85 1.94 2.00; N -1.77 -0.12 -0.63; H -2.16 0.62 -1.21; H -2.23 -1.28 -0.86"}]}, {"whole_spin": "triplet", "tries": 208, "path": "The lowest found, which DFT didn't confirm whole, so it has no rate. A lower one may exist.", "stages": [{"no_saddle_in_DFT": "The potential has one between the reactants' complex and the products' complex. Its run crashed, or ran out of time or memory."}]}], "rates": {"whole_spin": "singlet", "caution": "Some of these results are doubtful; see the notes after them.", "°C": [100, 200, 300, 400], "log10_rate_constant_cm3_per_molecule_and_s": {"ωB97M-V": [-24.2, -22.6, -21.5, -20.7], "PW6B95-D3(BJ)": [-24.0, -22.4, -21.4, -20.6], "PBE0-D3(BJ)": [-23.3, -21.9, -21.0, -20.3], "r²SCAN-D4": [-19.3, -18.7, -18.3, -18.0], "range": [4.9, 3.9, 3.2, 2.7]}, "ωB97M-V_log10_chance_per_collision": [-14.7, -13.1, -12.1, -11.4], "ωB97M-V_limited_at_300_°C_by": "a saddle", "ωB97M-V_tunnelling_factor_at_the_highest_saddle": [1.0, 1.0, 1.0, 1.0], "notes_on_the_results": {"caution": ["The triplet path has no rate, and may lie lower, so the real rate may be far higher than the one given."]}}, "doubts": ["Some of these results are doubtful; see the notes after them."], "notes_on_the_results": {"doubts": ["Ni(acac)2 is lower as a singlet in PW6B95-D3(BJ) (4 kJ/mol) and r²SCAN-D4 (17 kJ/mol), but every method's values are for the triplet.", "The singlet saddle mixes spins (⟨S²⟩ is 0.24 in ωB97M-V, for 0), so one determinant describes it poorly, and nothing was projected out.", "On the potential the singlet saddle's descent towards the reactants stops in a strained form, about 58 kJ/mol over them. The way between the two wasn't sought, so the barrier may be higher.", "The rate is the singlet path's, which the reactants in their lowest spins can reach only by a change of spin. That crossing wasn't calculated, and can make it far slower.", "The triplet path has no rate, and may lie lower, so the real rate may be far higher than the one given."]}, "run_times": ["search over shapes, conformers and spins, with the learned potential OrbMol-v2, 2 runs (26 to 29 atoms): 177 to 203 s each on 16 vCPUs (AMD EPYC).", "ωB97X-D3(BJ) relaxations and vibrations, and single points in four functionals, in PySCF, 2 runs (26 to 29 atoms): 4,290 to 9,470 s each on 16 vCPUs (AMD EPYC).", "search over shapes, conformers and spins, with the learned potential OrbMol-v2, 2 runs (12 to 15 atoms): 20 to 67 s each on 4 vCPUs (AMD EPYC, Intel Xeon).", "ωB97X-D3(BJ) relaxations and vibrations, and single points in four functionals, in PySCF (12 atoms): 291 s on 4 vCPUs (AMD EPYC).", "ωB97X-D3(BJ) relaxations and vibrations, and single points in four functionals, in PySCF (15 atoms): 399 s on 8 vCPUs (AMD EPYC).", "search for a reaction's path, with the learned potential OrbMol-v2, 4 runs (41 atoms): 1,860 to 4,701 s each on 16 vCPUs (AMD EPYC, Intel Xeon).", "ωB97X-D3(BJ) saddle search and vibrations, and single points in four functionals, in PySCF (41 atoms): 23,489 s on 32 vCPUs (AMD EPYC).", "ωB97X-V saddle search and vibrations, and single points in four functionals, in PySCF (41 atoms): 36,059 s on 32 vCPUs (AMD EPYC).", "a saddle search in PySCF, with no result as it passed its time limit: 60,004 s on 32 vCPUs (Intel Xeon).", "a saddle search in PySCF, with no result as it passed its time limit: 60,004 s on 60 vCPUs (AMD EPYC).", "ωB97X-D3(BJ) relaxation of a complex, its vibrations, and single points in four functionals, in PySCF (41 atoms): 19,974 s on 32 vCPUs (AMD EPYC).", "ωB97X-V relaxation of a complex, its vibrations, and single points in four functionals, in PySCF (41 atoms): 38,503 s on 32 vCPUs (AMD EPYC).", "ωB97X-V relaxations and vibrations, and single points in four functionals, in PySCF (26 atoms): 4,105 s on 32 vCPUs (Intel Xeon)."]}